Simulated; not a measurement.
{"series": "Paramagnetic pairs with Mg on a site of Hf in polar orthorhombic HfO₂, at the charge +1", "what_changes": "its partner (a small v is a vacancy)", "about": "These values are gathered from the members' own records, and the series may have further members that aren't given here. A pair of members is compared in the methods that have both. The methods disagree on it if two put it in opposite orders, each by more than any stated margin, and it's otherwise too close to tell if one is within that margin. Signs are counted likewise. A percentage is null where the mean size is within the margin. Agreement between methods doesn't show that they're right.", "quantities": [{"quantity": "the principal hyperfine coupling of ¹⁷⁷Hf, for the shell and along the axis where it's largest in HSE06, in MHz", "methods_and_checks": ["These are calculated by DFT in VASP, in HSE06, a dielectric-dependent PBE0, r²SCAN and PBEsol, all at HSE06's static structure, with no spin–orbit coupling. Even in the hybrids, a small isotropic part can be off by tens of per cent or more for that reason, as each record's tests on radicals show. Each cell has one k-point. For the same spin density a coupling goes as 1/S. Against measured couplings, HSE06's median error in size was 7% for nuclei other than transition-metal guests' own, which passed our check, and 39% for those, which missed it: d³ and d⁵ ions were too small, and the d⁷ and d⁸ ions of Co, Ni and Cu too large."], "members": [{"member": "C_O, S = 1/2", "note": "on site 1 of O's 2 kinds (3 Hf at a mean 2.10 Å in the crystal); its own record has a further note", "HSE06": 40.7, "DD-PBE0": 41.4, "r²SCAN": 41.0, "PBEsol": 45.8}, {"member": "v_O, S = 1/2", "note": "on site 1 of O's 2 kinds (3 Hf at a mean 2.10 Å in the crystal); its own record has a further note; never the lowest charge", "HSE06": -22.5, "DD-PBE0": -21.8, "r²SCAN": -22.2, "PBEsol": -17.3}], "agreement": {"margin": 1.0, "all methods": {"on_each_member's_sign": {"agree": 2, "disagree": 0}, "on_each_pair's_order": {"agree": 1, "disagree": 0}}, "DD-PBE0 against HSE06": {"on_each_member's_sign": {"agree": 2, "disagree": 0}, "on_each_pair's_order": {"agree": 1, "disagree": 0}, "mean_difference": 0.7, "mean_absolute_difference_as_percent_of_the_mean_size": 2.2, "mean_absolute_difference_in_changes_between_members_as_percent_of_their_mean_size": 0.0}, "r²SCAN against HSE06": {"on_each_member's_sign": {"agree": 2, "disagree": 0}, "on_each_pair's_order": {"agree": 1, "disagree": 0}, "mean_difference": 0.3, "mean_absolute_difference_as_percent_of_the_mean_size": 0.9, "mean_absolute_difference_in_changes_between_members_as_percent_of_their_mean_size": 0.0}, "PBEsol against HSE06": {"on_each_member's_sign": {"agree": 2, "disagree": 0}, "on_each_pair's_order": {"agree": 1, "disagree": 0}, "mean_difference": 5.15, "mean_absolute_difference_as_percent_of_the_mean_size": 16.3, "mean_absolute_difference_in_changes_between_members_as_percent_of_their_mean_size": 0.2}}}, {"quantity": "the principal hyperfine coupling of ¹⁷O, for the shell and along the axis where it's largest in HSE06, in MHz", "methods_and_checks": ["These are calculated by DFT in VASP, in HSE06, a dielectric-dependent PBE0, r²SCAN and PBEsol, all at HSE06's static structure, with no spin–orbit coupling. Even in the hybrids, a small isotropic part can be off by tens of per cent or more for that reason, as each record's tests on radicals show. Each cell has one k-point. For the same spin density a coupling goes as 1/S. Against measured couplings, HSE06's median error in size was 7% for nuclei other than transition-metal guests' own, which passed our check, and 39% for those, which missed it: d³ and d⁵ ions were too small, and the d⁷ and d⁸ ions of Co, Ni and Cu too large."], "members": [{"member": "C_O, S = 1/2", "note": "on site 1 of O's 2 kinds (3 Hf at a mean 2.10 Å in the crystal); its own record has a further note", "HSE06": -59.4, "DD-PBE0": -58.0, "r²SCAN": -65.7, "PBEsol": -47.5}, {"member": "v_O, S = 1/2", "note": "on site 1 of O's 2 kinds (3 Hf at a mean 2.10 Å in the crystal); its own record has a further note; never the lowest charge", "HSE06": -297.0, "DD-PBE0": -290.0, "r²SCAN": -321.0, "PBEsol": -202.0}], "agreement": {"margin": 1.0, "all methods": {"on_each_member's_sign": {"agree": 2, "disagree": 0}, "on_each_pair's_order": {"agree": 1, "disagree": 0}}, "DD-PBE0 against HSE06": {"on_each_member's_sign": {"agree": 2, "disagree": 0}, "on_each_pair's_order": {"agree": 1, "disagree": 0}, "mean_difference": 4.2, "mean_absolute_difference_as_percent_of_the_mean_size": 2.4, "mean_absolute_difference_in_changes_between_members_as_percent_of_their_mean_size": 2.4}, "r²SCAN against HSE06": {"on_each_member's_sign": {"agree": 2, "disagree": 0}, "on_each_pair's_order": {"agree": 1, "disagree": 0}, "mean_difference": -15.2, "mean_absolute_difference_as_percent_of_the_mean_size": 8.5, "mean_absolute_difference_in_changes_between_members_as_percent_of_their_mean_size": 7.4}, "PBEsol against HSE06": {"on_each_member's_sign": {"agree": 2, "disagree": 0}, "on_each_pair's_order": {"agree": 1, "disagree": 0}, "mean_difference": 53.5, "mean_absolute_difference_as_percent_of_the_mean_size": 30.0, "mean_absolute_difference_in_changes_between_members_as_percent_of_their_mean_size": 35.0}}}]}